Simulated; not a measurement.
{"material": "P6₃/mmc Ti(10-10) on I-42d AgAlTe₂(110)", "family": "metals on semiconductors and insulators", "design": {"substrate": "AgAlTe2", "film": "Ti", "fit": 1}, "method": "One abrupt interface between two stoichiometric slabs in vacuum, at 0 K, with the film strained to the substrate. Indices are on the axes of each space group's standard setting. Each crystal was relaxed beforehand in r²SCAN+rVV10 in VASP. The learned potential PET-MAD ranked its faces and endings, and with D3 chose the arrangement, and but for magnetic metals and some other magnets set the film's thinning and inner displacements and each slab's far face, which DFT holds as they are. r²SCAN+rVV10 in our DFT code (PAW, 480 eV, dipole correction) relaxed up to 6 Å on each side of the interface, and the same atoms of each slab alone, for up to three pairs of endings. The values are those of the pair with the highest work of separation less the cost of its two cuts, which is the potential's less what the bare slabs gain in DFT. Band edges are those of the unstrained bulk crystals in HSE06, plus any spin–orbit shift from r²SCAN in VASP, lined up by the atoms' potentials in each slab's middle, and followed to the interface along any field there.", "check_against_measurements": {"summary": "The barriers were compared with published measurements on 249 pairs, whatever face was measured and with a pair's two barriers related by its measured gap, and were 0.45 eV off for electrons and 0.53 for holes (root mean square), with the largest misses on wide gaps. Their differences between two substrates under one metal beat predicting none, though for electrons only narrowly without the gaps of over 5 eV, but those between two metals on one substrate didn't: they were 0.44 eV off against 0.38, though 70% of those measured at 0.2 eV or more had the right sign. The works were compared with those of 62 pairs, mostly from liquid drops on ceramics or glass and then raised by 28% (the median by which the solid metals' calculated surface energies exceed their liquids' measured surface tensions), and were 0.76 J/m² too high on average, most of all on nitrides, SiC and diamond, and their differences were worse than predicting none (1.04 against 0.54 J/m²). The dipole is unchecked. Where two metals' barriers were calculated to differ by 0.65 eV or more, the measured difference was typically a third of that, so a ranking of metals is the calculation's, and may not hold in real contacts. The 25 electron barriers that were calculated at 0.6 eV or less, with 1.5 eV or more for holes, were 0.5 eV too low on average. About a fifth of the library was added after this comparison: most of its magnets, ordered alloys and semimetals, every crystal of over 24 atoms, and those with Pr, Nd or a noble gas. Eleven electron barriers with those metals, seven of them Cr's, were then 0.77 eV off, or 0.43 without Cr on BN, which was 2.2 eV too low. Three more were stopped unfinished.", "properties": {"electron barrier": {"bar": "missed, with an error in a change of substrate of 0.63 eV, against a bar of 0.40 and 1.31 for predicting no change", "least_change_taken_as_resolved": "0.65 eV"}, "hole barrier": {"bar": "missed, with an error in a change of substrate of 0.80 eV, against a bar of 0.40 and 1.71 for predicting no change", "least_change_taken_as_resolved": "0.8 eV"}}, "failed": {"a barrier's change between two metals on one substrate": "an error of 0.44 eV, against a bar of 0.40 and 0.38 for predicting no change", "work of separation": "an error in a change of 1.04 J/m², against a bar of 0.45 and 0.54 for predicting no change"}}, "known_limit": "Against measurements of liquid metals on crystals with a gap, this method's works of separation did worse than predicting no change. They are those of ideal, clean faces, and can be many times the measured ones, above all on diamond, SiC and nitrides. Our DFT code often warns that a k-mesh, which is shifted off Γ, lacks the crystal's symmetry. For 107 bulk crystals with that warning, the HSE06 gaps were within 0.1 eV of VASP's. Its effect on the slabs is untested.", "warnings": ["Nothing tests how far the two crystals would react in time, or whether this interface could be grown. Other faces, endings or oxygen contents can give very different values."], "substrate": {"formula": "AgAlTe2", "space_group": "I-42d", "lattice_lengths_A": [6.338, 6.338, 12.03], "face": "(110)", "cells_in_the_ending": 1, "outer_planes_before_relaxing": "AgAlTe₂, AgAlTe₂ at 2.3 Å", "on_the_relaxed_bare_face": "each element's outermost atom lies at a depth of 0.0 Å for Te, 1.3 Å for Al and 1.3 Å for Ag", "hse06_gap_eV": 1.96, "r2scan_rvv10_gap_without_spin_orbit_coupling_eV": 1.71, "spin_orbit_coupling_included": true, "bare_ionisation_energy_eV": 5.51, "bare_electron_affinity_eV": 3.55}, "film": {"formula": "Ti", "space_group": "P6_3/mmc", "lattice_lengths_A": [2.93, 2.93, 4.638], "face": "(10-10)", "cells_in_the_ending": 1, "outer_planes_before_relaxing": "Ti, Ti at 0.8 Å, Ti at 2.5 Å", "note": "The lattice lengths are the unstrained crystal's, and the bare levels the strained film's.", "bare_work_function_eV": 3.95}, "fit": "4 cells of Ti(10-10) on 1 of AgAlTe₂(110), with [2-423] along [1-11], in 53.9 Å² and 76 atoms; the film is strained by +2.6% and −3.4% in the plane and −0.3% along its normal", "values": {"electron_barrier_eV": 0.93, "hole_barrier_eV": 1.03, "work_of_separation_J_per_m2": 2.32, "shortest_distance_across_A": 2.5, "interface_dipole_eV": -0.53}, "standard_errors": {}, "definitions": {"electron_barrier_eV": "The substrate's conduction edge less the Fermi level.", "hole_barrier_eV": "The Fermi level less the substrate's valence edge.", "work_of_separation_J_per_m2": "The energy to part the interface into two relaxed slabs, with the film still strained.", "shortest_distance_across_A": "The shortest distance between an atom of the substrate and one of the film.", "interface_dipole_eV": "How far joining raises the film's levels against the substrate's, from where a common vacuum level puts them."}, "search": ["the learned potential PET-MAD, with D3's dispersion, relaxed 32 placings, and has a work of separation of 2.38 J/m² for this one", "AgAlTe₂ ends, before relaxing and in one cell of its face, in AgAlTe₂, AgAlTe₂ at 2.3 Å", "Ti ends, before relaxing and in one cell of its face, in Ti, Ti at 0.8 Å, Ti at 2.5 Å"], "other_endings": [], "bonding": "shortest distance across 2.50 Å (Ti–Al, the film's atom first); contacts within 1.17 times their covalent radii and 0.7 Å of both atoms' shortest: Ti–Al 9.3 per nm² at 2.50–3.09 Å, Ti–Te 11.1 per nm² at 2.74–3.00 Å, Ti–Ag 7.4 per nm² at 2.78–3.09 Å", "structure": {"cell_A": [[7.501, 0.0, 0.0], [-2.146, 7.187, 0.0], [0.0, 0.0, 44.8]], "symbols": "Te Ag Al Te Te Ag Al Te Te Ag Al Te Te Ag Al Te Te Ag Al Te Te Ag Al Te Te Ag Al Te Te Ag Al Te Te Ag Al Te Ti Ti Ti Ti Ti Ti Ti Ti Ti Ti Ti Ti Ti Ti Ti Ti Ti Ti Ti Ti Ti Ti Ti Ti Ti Ti Ti Ti Ti Ti Ti Ti Ti Ti Ti Ti Ti Ti Ti Ti", "substrate_atoms": 36, "positions_from_the_learned_potential_A": [[0.2, 2.84, 6.82], [7.16, 0.5, 8.09], [2.14, 3.8, 8.08], [2.62, 6.29, 7.47], [3.98, 2.7, 9.56], [-0.66, 3.46, 9.37], [3.73, 0.08, 9.64], [-0.85, 6.29, 9.79], [2.86, 6.36, 11.78], [2.68, 3.59, 11.87], [0.0, 0.0, 11.87], [0.08, 2.62, 11.96], [-0.99, 6.22, 14.02], [3.75, -0.0, 14.11], [-1.07, 3.59, 14.11], [3.94, 2.77, 14.2], [0.19, 2.77, 16.26], [0.0, 0.0, 16.35], [2.68, 3.59, 16.35], [2.76, 6.22, 16.44], [3.83, 2.62, 18.5], [-1.07, 3.59, 18.59], [3.75, -0.0, 18.59], [-0.89, 6.36, 18.68], [2.88, 6.36, 20.72], [2.68, 3.6, 20.84], [7.49, 0.0, 20.82], [0.1, 2.61, 20.92], [-1.03, 6.23, 22.99], [3.72, 0.05, 22.99], [6.37, 3.6, 22.98], [3.92, 2.78, 23.2], [0.19, 2.95, 25.17], [-1.63, 6.64, 25.7], [3.51, 3.08, 25.82], [2.71, 6.07, 25.25], [3.81, 2.69, 37.98], [1.53, 7.19, 37.22], [5.02, 1.8, 35.57], [2.74, 6.29, 34.82], [3.81, 2.69, 33.08], [1.53, 7.18, 32.3], [5.1, 1.74, 30.42], [2.56, 6.16, 29.59], [3.53, 2.86, 28.29], [3.7, 0.28, 27.28], [6.22, 0.9, 37.98], [3.94, 5.39, 37.22], [5.28, 7.19, 35.57], [5.15, 4.49, 34.82], [6.22, 0.9, 33.08], [3.95, 5.39, 32.3], [7.35, 0.03, 30.41], [5.18, 4.47, 29.87], [6.26, 0.86, 28.09], [4.1, 5.38, 27.47], [1.4, 4.49, 37.98], [1.27, 1.8, 37.22], [2.6, 3.59, 35.57], [2.47, 0.9, 34.82], [1.4, 4.49, 33.08], [1.27, 1.79, 32.3], [2.66, 3.58, 30.69], [2.44, 0.89, 29.84], [1.38, 4.52, 27.39], [1.29, 1.64, 27.33], [-1.01, 6.29, 37.98], [6.36, 3.59, 37.22], [0.19, 5.39, 35.57], [0.06, 2.69, 34.82], [-1.01, 6.29, 33.08], [6.36, 3.59, 32.3], [0.14, 5.42, 30.68], [0.2, 2.85, 29.57], [-0.73, 6.08, 28.21], [6.08, 3.48, 27.36]], "relaxed_positions_A": [[0.2, 2.84, 6.82], [7.16, 0.5, 8.09], [2.14, 3.8, 8.08], [2.62, 6.29, 7.47], [3.98, 2.7, 9.56], [-0.66, 3.46, 9.37], [3.73, 0.08, 9.64], [-0.85, 6.29, 9.79], [2.86, 6.36, 11.78], [2.68, 3.59, 11.87], [0.0, 0.0, 11.87], [0.08, 2.62, 11.96], [-0.99, 6.22, 14.02], [3.75, 0.0, 14.11], [-1.07, 3.59, 14.11], [3.94, 2.77, 14.2], [0.19, 2.77, 16.26], [0.0, 0.0, 16.35], [2.68, 3.59, 16.35], [2.76, 6.22, 16.44], [3.83, 2.62, 18.5], [-1.07, 3.59, 18.59], [3.75, 0.0, 18.59], [-0.89, 6.36, 18.68], [2.89, 6.32, 20.69], [2.68, 3.56, 20.85], [7.5, 0.01, 20.83], [0.08, 2.63, 20.92], [-1.07, 6.24, 23.03], [3.69, -0.01, 22.91], [6.34, 3.6, 23.0], [3.91, 2.72, 23.2], [0.15, 2.92, 25.21], [-1.91, 6.88, 25.7], [3.57, 3.04, 25.82], [2.6, 6.04, 25.26], [3.81, 2.7, 38.02], [1.54, 7.19, 37.26], [5.02, 1.8, 35.6], [2.74, 6.29, 34.86], [3.82, 2.7, 33.12], [1.54, 7.19, 32.34], [5.1, 1.74, 30.5], [2.61, 6.15, 29.66], [3.62, 2.83, 28.31], [3.73, 0.24, 27.4], [6.23, 0.9, 38.02], [3.95, 5.4, 37.26], [5.29, 7.19, 35.6], [5.15, 4.5, 34.86], [6.23, 0.9, 33.12], [3.95, 5.39, 32.34], [7.38, 0.03, 30.5], [5.17, 4.51, 29.88], [6.29, 0.87, 28.16], [4.09, 5.34, 27.46], [1.4, 4.5, 38.02], [1.27, 1.8, 37.26], [2.61, 3.6, 35.6], [2.48, 0.9, 34.86], [1.41, 4.5, 33.12], [1.27, 1.8, 32.34], [2.65, 3.57, 30.69], [2.46, 0.9, 29.86], [1.38, 4.51, 27.43], [1.4, 1.66, 27.34], [-1.01, 6.29, 38.02], [6.36, 3.6, 37.26], [0.2, 5.4, 35.6], [0.07, 2.7, 34.86], [-1.01, 6.29, 33.12], [6.36, 3.6, 32.34], [0.15, 5.42, 30.66], [0.2, 2.84, 29.64], [-0.72, 6.08, 28.15], [6.12, 3.52, 27.43]], "largest_force_eV_per_A": 0.074}, "run_times": ["structure search with the learned potential PET-MAD and D3 (76 atoms): 91 s on 16 vCPUs (Intel Xeon).", "r²SCAN+rVV10 potentials and edges of a bulk crystal in our DFT code (8 atoms): 5 s on 16 vCPUs (AMD EPYC).", "HSE06 band edges of a bulk crystal in our DFT code (8 atoms): 17 s on 16 vCPUs (AMD EPYC).", "r²SCAN+rVV10 relaxation of a slab in our DFT code, 3 runs (36 to 76 atoms): 34 to 181 s each on 16 vCPUs (AMD EPYC, Intel Xeon).", "r²SCAN+rVV10 single point of a slab in our DFT code, 3 runs (36 to 76 atoms): 76 to 219 s each on 16 vCPUs (Intel Xeon)."]}